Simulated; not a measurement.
{"formula": "ZnAu2O4", "space_group": "I4_1/a", "property": "phonon spectrum", "method": {"name": "harmonic phonons by finite displacements in r²SCAN", "program": "Our DFT code for the forces and phonopy 4.13 for the interpolation, with our own scripts for the force constants and sums", "known_error": "In our tests of r²SCAN, 11 of 136 crystals with a measured structure had an imaginary mode, and in 7 crystals whose lowest mode was at 20i to 73i cm⁻¹, VASP's lay within 9 cm⁻¹ of it."}, "notes": ["The LO–TO splitting is from Born charges and ε∞ found by perturbation theory in our DFT code with r²SCAN.", "The optical frequencies at Γ are without the shift of the longitudinal modes.", "The zone's boundary is listed only where a wave doubles the cell.", "A negative frequency is an imaginary one.", "Wavevectors q are in the reciprocal axes of the conventional cell.", "The values leave out spin–orbit coupling.", "The remaining notes are on the crystal's structure and ground state.", "The gap of an oxide of Zn, Cd, In or tetravalent Sn in r²SCAN is often half the real one."], "caution": "Some of these results are doubtful; see the notes after them.", "values": {"has_imaginary_modes": true, "most_imaginary_frequency_cm-1": -15, "most_imaginary_at": "q = (1/3, 0, 1)", "highest_frequency_cm-1": 671, "optical_frequencies_at_gamma_cm-1": [25, 39, 107, 122, 122, 139, 151, 151, 160, 160, 168, 169, 200, 200, 227, 236, 283, 283, 311, 356, 371, 371, 390, 464, 499, 499, 516, 547, 550, 553, 553, 572, 589, 589, 611, 611, 613, 618, 622], "highest_longitudinal_frequency_at_gamma_cm-1": 671, "frequencies_at_zone_boundary_cm-1": {"q = (0, 0, 1)": [-2, -2, 25, 25, 68, 68, 104, 104, 140, 140, 149, 149, 167, 167, 184, 184, 197, 197, 310, 310, 316, 316, 337, 337, 360, 360, 492, 492, 500, 500, 535, 535, 546, 546, 599, 599, 601, 601, 623, 623, 646, 646], "q = (1/2, 0, 1/2)": [10, 36, 72, 74, 80, 100, 110, 114, 124, 133, 157, 160, 161, 165, 172, 185, 195, 219, 260, 279, 314, 339, 339, 352, 359, 384, 462, 497, 503, 503, 510, 534, 563, 581, 587, 598, 603, 608, 614, 616, 627, 636], "q = (1/2, 1/2, 0)": [22, 22, 83, 83, 103, 103, 116, 116, 135, 135, 145, 145, 166, 166, 175, 175, 205, 205, 262, 262, 331, 331, 343, 343, 373, 373, 470, 470, 491, 491, 526, 526, 587, 587, 593, 593, 605, 605, 620, 620, 623, 623]}, "dispersion_cm-1": {"(ζ, 0, 0)": {"ζ = 0": [0, 0, 0, 25, 39, 107, 122, 122, 139, 151, 160, 160, 161, 168, 169, 200, 209, 227, 236, 283, 283, 311, 356, 371, 380, 390, 464, 499, 499, 516, 547, 550, 553, 571, 572, 589, 589, 611, 613, 618, 622, 644], "ζ = 1/2*": [-17, 40, 61, 61, 89, 96, 113, 118, 128, 131, 151, 154, 170, 178, 180, 183, 189, 213, 270, 277, 302, 332, 348, 352, 365, 380, 467, 476, 501, 510, 525, 535, 564, 583, 589, 594, 600, 606, 612, 623, 623, 633], "ζ = 2/3": [-15, 31, 60, 68, 76, 89, 103, 110, 114, 144, 149, 153, 170, 172, 182, 189, 192, 200, 284, 286, 314, 332, 340, 346, 361, 372, 469, 480, 501, 507, 517, 537, 559, 577, 591, 597, 602, 605, 619, 625, 630, 639], "ζ = 1": [-2, -2, 25, 25, 68, 68, 104, 104, 140, 140, 149, 149, 167, 167, 184, 184, 197, 197, 310, 310, 316, 316, 337, 337, 360, 360, 492, 492, 500, 500, 535, 535, 546, 546, 599, 599, 601, 601, 623, 623, 646, 646]}, "(ζ, ζ, 0)": {"ζ = 0": [0, 0, 0, 25, 39, 107, 122, 122, 139, 151, 160, 160, 161, 168, 169, 200, 209, 227, 236, 283, 283, 311, 356, 371, 380, 390, 464, 499, 499, 516, 547, 550, 553, 571, 572, 589, 589, 611, 613, 618, 622, 644], "ζ = 1/4*": [24, 33, 42, 60, 86, 109, 112, 120, 125, 149, 149, 154, 166, 170, 183, 184, 193, 224, 251, 267, 306, 327, 349, 358, 370, 386, 473, 477, 496, 504, 532, 539, 569, 581, 584, 592, 600, 607, 608, 619, 625, 634], "ζ = 1/2": [22, 22, 83, 83, 103, 103, 116, 116, 135, 135, 145, 145, 166, 166, 175, 175, 205, 205, 262, 262, 331, 331, 343, 343, 373, 373, 470, 470, 491, 491, 526, 526, 587, 587, 593, 593, 605, 605, 620, 620, 623, 623]}, "(0, 0, ζ)": {"ζ = 0": [0, 0, 0, 39, 65, 107, 122, 122, 139, 151, 151, 160, 160, 168, 169, 200, 200, 227, 236, 283, 283, 311, 361, 371, 371, 390, 464, 499, 499, 516, 549, 550, 553, 553, 572, 589, 589, 611, 611, 618, 622, 671], "ζ = 1/2*": [27, 29, 29, 31, 88, 88, 89, 106, 122, 146, 146, 168, 169, 169, 172, 198, 198, 218, 266, 296, 296, 311, 346, 367, 367, 376, 470, 499, 499, 516, 542, 545, 545, 549, 582, 593, 593, 614, 618, 618, 631, 663], "ζ = 1": [-2, -2, 25, 25, 68, 68, 104, 104, 140, 140, 149, 149, 167, 167, 184, 184, 197, 197, 310, 310, 316, 316, 337, 337, 360, 360, 492, 492, 500, 500, 535, 535, 546, 546, 599, 599, 601, 601, 623, 623, 646, 646]}}, "density_of_states": {"bin_width_cm-1": 40, "percent_of_modes": [5, 4, 11, 9, 12, 2, 4, 3, 8, 4, 0, 3, 7, 4, 10, 13, 1], "percent_imaginary": 0.5}, "mean_frequency_cm-1": null, "zero_point_energy_meV_per_atom": null, "vibrational_entropy_J_per_K_mol_atoms": null, "isochoric_heat_capacity_J_per_K_mol_atoms": null}, "structure": {"origin_choice": 2, "cell": {"a": 5.663, "c": 10.441}, "sites": [["Au", "8c", 0, 0, 0], ["Zn", "4b", 0, 0.25, 0.625], ["O", "16f", 0.1947, 0.0571, 0.8411]], "relaxed_in": "r²SCAN", "starting_structure": "a guess, made by putting other elements into a structure that a learned potential had relaxed, and scaling its cell"}, "ground_state": {"method": "r²SCAN", "program": "our DFT code", "energy_above_hull_meV_per_atom": 49, "magnetic_order": "none"}, "notes_on_the_results": {"notes": ["The force constants are from frozen waves at 4 distinct wavevectors, on a superlattice that is at least 11 Å across. One more wave was calculated, where the interpolation was imaginary.", "There are imaginary modes at 2 of the 5 wavevectors that were calculated. The lowest calculated mode is 15i cm⁻¹ at q = (1/3, 0, 1). It has 80% of its kinetic energy on Zn and 15% on Au, and moves the atoms mostly along c. Zn moves furthest. So the crystal would probably distort at 0 K, unless zero-point motion prevents it. Heat can make such a structure stable, which harmonic phonons can't show.", "The sums over the modes don't count as values, since they need every mode to be real. With every imaginary mode, which is 0.5% of all, taken as a real one of the same size, the sums over the zone give a mean frequency of 332 cm⁻¹, a zero-point energy of 61.7 meV per atom, and at 298 K an entropy of 23.7 and a heat capacity of 19.5 J/(K·mol of atoms). The lowest gap in the spectrum runs from 390 to 462 cm⁻¹.", "The dispersion's lines are in the reciprocal axes of the conventional cell, and run from Γ up to the wave that doubles the primitive cell. A point with * is interpolated, which is least sure for the lowest branches, and can make a real mode imaginary. At ζ = 0 the longitudinal modes have their shift for that direction. A mode with * that lies below the lowest calculated one may be the interpolation's own error. Here the interpolation may well make the lowest modes too soft.", "The remaining notes are on the crystal's structure and ground state.", "The crystal lies 49 meV per atom above another structure of this formula, one from our own calculations in space group C2/m."]}, "run_times": {"this_property": ["Our DFT code, r²SCAN single point, 16 runs (14 atoms): from 10 s (135 k-points) to 29 s (128 k-points) on 4 vCPUs (AMD EPYC), summing to 6.6 min.", "Our DFT code, r²SCAN single point, 63 runs: from 18 s (28 atoms, 64 k-points) to 38 s (42 atoms, 45 k-points) on 16 vCPUs, summing to 27 min.", "Our DFT code, r²SCAN DFPT permittivity and Born charges with their ground state (14 atoms, 5×5×5 k-mesh, further k-points of its own for the field's response): 17 s on 16 vCPUs (AMD EPYC).", "phonopy, phonon spectrum and thermal properties from given force constants (14 atoms): 8 s on 4 vCPUs (AMD EPYC).", "phonopy, phonon density of states from given force constants (14 atoms): 4 s on 4 vCPUs (AMD EPYC).", "phonopy, phonon dispersion from given force constants (14 atoms): 2 s on 4 vCPUs (AMD EPYC).", "Together these used 7.7 vCPU-hours."]}}